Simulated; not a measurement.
{"series": "Diffusion of Cr along the Σ5 (210)[001] symmetric tilt boundary of metals", "what_changes": "the host", "about": "These values are gathered from the members' own records, and the series may have further members that aren't given here. A pair of members is compared in the methods that have both. The methods disagree on it if two put it in opposite orders, each by more than any stated margin, and it's otherwise too close to tell if one is within that margin. Signs are counted likewise. A percentage is null where the mean size is within the margin. Agreement between methods doesn't show that they're right.", "quantities": [{"quantity": "activation energy in the easiest direction, in eV", "methods_and_checks": [{"for": ["Ni (fcc)"], "about": "Each activation energy counts from the lowest state in its own cell, so a boundary that binds the mover can have a higher one than the crystal and still carry more. H, B, C, N and O were made to travel only as interstitials. This sort missed its lab check, of activation energies in metals. Differences between guests in one metal were off by 0.41 eV, or 148% of their measured size. Differences between metals' self-diffusion were off by 0.50 eV, or 54% of their measured size. Most guests' measurements are of the triple product, which includes segregation, and were compared with the route's top over the guest in the perfect crystal. The median of three of our higher-energy boundaries stood for a polycrystal. Each was taken in its easiest direction, though a real polycrystal needs the harder ones too."}, {"for": ["Cu (fcc)", "Mo (bcc)", "Rh (fcc)", "Ir (fcc)"], "about": "r²SCAN forms and saddles in the DFT code, from a learned potential's search, with the other methods as single points on those structures, scaled to their own lattices. They're at 0 K, with one defect in a small periodic cell. Each activation energy counts from the lowest state in its own cell, so a boundary that binds the mover can have a higher one than the crystal and still carry more. H, B, C, N and O were made to travel only as interstitials. This sort missed its lab check, of activation energies in metals. Differences between guests in one metal were off by 0.41 eV, or 148% of their measured size. Differences between metals' self-diffusion were off by 0.50 eV, or 54% of their measured size. Most guests' measurements are of the triple product, which includes segregation, and were compared with the route's top over the guest in the perfect crystal. The median of three of our higher-energy boundaries stood for a polycrystal. Each was taken in its easiest direction, though a real polycrystal needs the harder ones too."}], "members": [{"member": "Ni (fcc)"}, {"member": "Cu (fcc)", "r²SCAN": 1.14, "PBEsol": 1.07, "RPBE": 0.92}, {"member": "Mo (bcc)", "note": "For Cr as an interstitial, or on a site beside an interstitial Mo atom, at the boundary: its highest hop along [001] moves 6 atoms at once, by 8.0 Å in all, in a cell only 7.0 Å wide, so its barrier may depend on that width.", "r²SCAN": 1.79, "PBEsol": 1.82, "RPBE": 1.71}, {"member": "Rh (fcc)", "r²SCAN": 1.76, "PBEsol": 1.91, "RPBE": 1.61}, {"member": "Ir (fcc)", "r²SCAN": 2.83, "PBEsol": 2.86, "RPBE": 2.57}]}, {"quantity": "segregation energy of the lowest state, in eV (negative where it's bound)", "methods_and_checks": [{"for": ["Ni (fcc)"], "about": "Each activation energy counts from the lowest state in its own cell, so a boundary that binds the mover can have a higher one than the crystal and still carry more. H, B, C, N and O were made to travel only as interstitials. This sort missed its lab check, of activation energies in metals. Differences between guests in one metal were off by 0.41 eV, or 148% of their measured size. Differences between metals' self-diffusion were off by 0.50 eV, or 54% of their measured size. Most guests' measurements are of the triple product, which includes segregation, and were compared with the route's top over the guest in the perfect crystal. The median of three of our higher-energy boundaries stood for a polycrystal. Each was taken in its easiest direction, though a real polycrystal needs the harder ones too."}, {"for": ["Cu (fcc)", "Mo (bcc)", "Rh (fcc)", "Ir (fcc)"], "about": "r²SCAN forms and saddles in the DFT code, from a learned potential's search, with the other methods as single points on those structures, scaled to their own lattices. They're at 0 K, with one defect in a small periodic cell. Each activation energy counts from the lowest state in its own cell, so a boundary that binds the mover can have a higher one than the crystal and still carry more. H, B, C, N and O were made to travel only as interstitials. This sort missed its lab check, of activation energies in metals. Differences between guests in one metal were off by 0.41 eV, or 148% of their measured size. Differences between metals' self-diffusion were off by 0.50 eV, or 54% of their measured size. Most guests' measurements are of the triple product, which includes segregation, and were compared with the route's top over the guest in the perfect crystal. The median of three of our higher-energy boundaries stood for a polycrystal. Each was taken in its easiest direction, though a real polycrystal needs the harder ones too."}], "members": [{"member": "Ni (fcc)"}, {"member": "Cu (fcc)", "r²SCAN": -0.34, "PBEsol": -0.21, "RPBE": -0.22}, {"member": "Mo (bcc)", "note": "For Cr as an interstitial, or on a site beside an interstitial Mo atom, at the boundary: its highest hop along [001] moves 6 atoms at once, by 8.0 Å in all, in a cell only 7.0 Å wide, so its barrier may depend on that width.", "r²SCAN": -0.48, "PBEsol": -0.51, "RPBE": -0.46}, {"member": "Rh (fcc)", "r²SCAN": -0.08, "PBEsol": -0.29, "RPBE": -0.16}, {"member": "Ir (fcc)", "r²SCAN": -0.04, "PBEsol": -0.05, "RPBE": -0.04}]}, {"quantity": "activation energy in the easiest direction less the perfect crystal's, in eV", "methods_and_checks": [{"for": ["Ni (fcc)"], "about": "Each activation energy counts from the lowest state in its own cell, so a boundary that binds the mover can have a higher one than the crystal and still carry more. H, B, C, N and O were made to travel only as interstitials. This sort missed its lab check, of activation energies in metals. Differences between guests in one metal were off by 0.41 eV, or 148% of their measured size. Differences between metals' self-diffusion were off by 0.50 eV, or 54% of their measured size. Most guests' measurements are of the triple product, which includes segregation, and were compared with the route's top over the guest in the perfect crystal. The median of three of our higher-energy boundaries stood for a polycrystal. Each was taken in its easiest direction, though a real polycrystal needs the harder ones too."}, {"for": ["Cu (fcc)", "Mo (bcc)", "Rh (fcc)", "Ir (fcc)"], "about": "r²SCAN forms and saddles in the DFT code, from a learned potential's search, with the other methods as single points on those structures, scaled to their own lattices. They're at 0 K, with one defect in a small periodic cell. Each activation energy counts from the lowest state in its own cell, so a boundary that binds the mover can have a higher one than the crystal and still carry more. H, B, C, N and O were made to travel only as interstitials. This sort missed its lab check, of activation energies in metals. Differences between guests in one metal were off by 0.41 eV, or 148% of their measured size. Differences between metals' self-diffusion were off by 0.50 eV, or 54% of their measured size. Most guests' measurements are of the triple product, which includes segregation, and were compared with the route's top over the guest in the perfect crystal. The median of three of our higher-energy boundaries stood for a polycrystal. Each was taken in its easiest direction, though a real polycrystal needs the harder ones too."}], "members": [{"member": "Ni (fcc)"}, {"member": "Cu (fcc)", "r²SCAN": -0.75, "PBEsol": -0.96, "RPBE": -0.72}, {"member": "Mo (bcc)", "note": "For Cr as an interstitial, or on a site beside an interstitial Mo atom, at the boundary: its highest hop along [001] moves 6 atoms at once, by 8.0 Å in all, in a cell only 7.0 Å wide, so its barrier may depend on that width.", "r²SCAN": -2.52, "PBEsol": -2.31, "RPBE": -2.15}, {"member": "Rh (fcc)", "r²SCAN": -1.87, "PBEsol": -1.92, "RPBE": -1.68}, {"member": "Ir (fcc)", "r²SCAN": -1.51, "PBEsol": -1.7, "RPBE": -1.43}]}, {"quantity": "activation energy of that mover's dilute flux in the easiest direction less the perfect crystal's, in eV (with the segregation energy counted)", "methods_and_checks": [{"for": ["Ni (fcc)"], "about": "Each activation energy counts from the lowest state in its own cell, so a boundary that binds the mover can have a higher one than the crystal and still carry more. H, B, C, N and O were made to travel only as interstitials. This sort missed its lab check, of activation energies in metals. Differences between guests in one metal were off by 0.41 eV, or 148% of their measured size. Differences between metals' self-diffusion were off by 0.50 eV, or 54% of their measured size. Most guests' measurements are of the triple product, which includes segregation, and were compared with the route's top over the guest in the perfect crystal. The median of three of our higher-energy boundaries stood for a polycrystal. Each was taken in its easiest direction, though a real polycrystal needs the harder ones too."}, {"for": ["Cu (fcc)", "Mo (bcc)", "Rh (fcc)", "Ir (fcc)"], "about": "r²SCAN forms and saddles in the DFT code, from a learned potential's search, with the other methods as single points on those structures, scaled to their own lattices. They're at 0 K, with one defect in a small periodic cell. Each activation energy counts from the lowest state in its own cell, so a boundary that binds the mover can have a higher one than the crystal and still carry more. H, B, C, N and O were made to travel only as interstitials. This sort missed its lab check, of activation energies in metals. Differences between guests in one metal were off by 0.41 eV, or 148% of their measured size. Differences between metals' self-diffusion were off by 0.50 eV, or 54% of their measured size. Most guests' measurements are of the triple product, which includes segregation, and were compared with the route's top over the guest in the perfect crystal. The median of three of our higher-energy boundaries stood for a polycrystal. Each was taken in its easiest direction, though a real polycrystal needs the harder ones too."}], "members": [{"member": "Ni (fcc)"}, {"member": "Cu (fcc)", "r²SCAN": -1.09, "PBEsol": -1.17, "RPBE": -0.94}, {"member": "Mo (bcc)", "note": "For Cr as an interstitial, or on a site beside an interstitial Mo atom, at the boundary: its highest hop along [001] moves 6 atoms at once, by 8.0 Å in all, in a cell only 7.0 Å wide, so its barrier may depend on that width.", "r²SCAN": -2.99, "PBEsol": -2.81, "RPBE": -2.61}, {"member": "Rh (fcc)", "r²SCAN": -1.95, "PBEsol": -2.21, "RPBE": -1.84}, {"member": "Ir (fcc)", "r²SCAN": -1.55, "PBEsol": -1.76, "RPBE": -1.48}]}]}